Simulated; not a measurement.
{"material": "I4/mcm AgAuF₄(100) on P4/nmm SnO(001)", "family": "junctions of semiconductors and insulators", "design": {"substrate": "SnO", "film": "AgAuF4", "fit": 1}, "method": "One abrupt interface between two stoichiometric slabs in vacuum, at 0 K, with the film strained to the substrate. Indices are on the axes of each space group's standard setting. Each crystal was relaxed beforehand in r²SCAN+rVV10 in VASP. The learned potential PET-MAD ranked its faces and endings, and with D3 chose the arrangement, and but for magnetic metals and some other magnets set the film's thinning and inner displacements and each slab's far face, which DFT holds as they are. r²SCAN+rVV10 in our DFT code (PAW, 480 eV, dipole correction) relaxed up to 6 Å on each side of the interface, and the same atoms of each slab alone, for up to three pairs of endings. The values are those of the pair with the highest work of separation less the cost of its two cuts, which is the potential's less what the bare slabs gain in DFT. Band edges are those of the unstrained bulk crystals in HSE06, plus any spin–orbit shift from r²SCAN in VASP, lined up by the atoms' potentials in each slab's middle, and followed to the interface along any field there.", "check_against_measurements": {"summary": "The valence offsets were compared with published measurements on 103 pairs, whatever face was measured, and the conduction offsets on 40, many of them derived from measured gaps. They were 0.91 and 0.93 eV off (root mean square). Half of the valence offsets were within 0.38 eV, but 19 missed by over 1 eV, and the worst by 3.9 eV. Sorted afterwards, those with a face that is said to be made neutral by a partly filled plane, or with a warning of a field, did no better than predicting no change, and those with a gap of over 6 eV were about 1.2 eV off. The work and the dipole are unchecked. About a fifth of the library was added after this comparison: most of its magnets, ordered alloys and semimetals, every crystal of over 24 atoms, and those with Pr, Nd or a noble gas.", "properties": {"valence offset": {"bar": "missed, with a mean error in a change of 0.92 eV, against a bar of 0.35 and 1.76 for predicting no change", "least_change_taken_as_resolved": "0.95 eV"}, "conduction offset": {"bar": "missed, with a mean error in a change of 0.70 eV, against a bar of 0.35 and 1.42 for predicting no change", "least_change_taken_as_resolved": "0.95 eV"}}}, "known_limit": "Our DFT code often warns that a k-mesh, which is shifted off Γ, lacks the crystal's symmetry. For 107 bulk crystals with that warning, the HSE06 gaps were within 0.1 eV of VASP's. Its effect on the slabs is untested.", "warnings": ["Nothing tests how far the two crystals would react in time, or whether this interface could be grown. Other faces, endings or oxygen contents can give very different values."], "caution": "Some of these results are doubtful; see the notes after them.", "substrate": {"formula": "SnO", "space_group": "P4/nmm", "lattice_lengths_A": [3.797, 3.797, 4.771], "face": "(001)", "cells_in_the_ending": 1, "outer_planes_before_relaxing": "Sn, O₂ at 1.2 Å, Sn at 2.3 Å", "on_the_relaxed_bare_face": "each element's outermost atom lies at a depth of 0.0 Å for Sn and 1.2 Å for O", "hse06_gap_eV": 0.24, "r2scan_rvv10_gap_without_spin_orbit_coupling_eV": -0.01, "spin_orbit_coupling_included": true, "bare_ionisation_energy_eV": 4.37, "bare_electron_affinity_eV": 4.13}, "film": {"formula": "AgAuF4", "space_group": "I4/mcm", "lattice_lengths_A": [5.623, 5.623, 10.803], "face": "(100)", "cells_in_the_ending": 1, "outer_planes_before_relaxing": "F₄, Ag₂Au₂ at 1.0 Å, F₄ at 2.0 Å, F₄ at 2.8 Å", "on_the_relaxed_bare_face": "each element's outermost atom lies at a depth of 0.0 Å for F, 1.0 Å for Au and 1.0 Å for Ag", "note": "The lattice lengths are the unstrained crystal's, and the bare levels the strained film's.", "hse06_gap_eV": 2.3, "r2scan_rvv10_gap_without_spin_orbit_coupling_eV": 1.03, "spin_orbit_coupling_included": true, "bare_ionisation_energy_eV": 8.07, "bare_electron_affinity_eV": 5.77}, "fit": "1 cell of AgAuF₄(100) on 4 of SnO(001), with [010] along [110], in 57.7 Å² and 176 atoms; the film is strained by −0.6% and −4.5% in the plane and +4.2% along its normal", "values": {"valence_offset_eV": -1.19, "conduction_offset_eV": 0.87, "work_of_separation_J_per_m2": 1.74, "shortest_distance_across_A": 2.0, "interface_dipole_eV": 2.51, "alignment": "straddling (type I), with the lower conduction edge in SnO and the higher valence edge in SnO"}, "standard_errors": {}, "definitions": {"valence_offset_eV": "The film's valence edge less the substrate's.", "conduction_offset_eV": "The film's conduction edge less the substrate's.", "work_of_separation_J_per_m2": "The energy to part the interface into two relaxed slabs, with the film still strained.", "shortest_distance_across_A": "The shortest distance between an atom of the substrate and one of the film.", "interface_dipole_eV": "How far joining raises the film's levels against the substrate's, from where a common vacuum level puts them."}, "search": ["the learned potential PET-MAD, with D3's dispersion, relaxed 32 placings, and has a work of separation of 1.62 J/m² for this one", "SnO ends, before relaxing and in one cell of its face, in Sn, O₂ at 1.2 Å, Sn at 2.3 Å", "AgAuF₄ ends, before relaxing and in one cell of its face, in F₄, Ag₂Au₂ at 1.0 Å, F₄ at 2.0 Å, F₄ at 2.8 Å"], "other_endings": [], "bonding": "shortest distance across 2.00 Å (F–Sn, the film's atom first); contacts within 1.17 times their covalent radii and 0.7 Å of both atoms' shortest: F–Sn 8.7 per nm² at 2.00–2.29 Å, Au–Sn 6.9 per nm² at 2.56–2.62 Å, Ag–Sn 1.7 per nm² at 2.98 Å", "structure": {"cell_A": [[3.797, 3.797, 0.0], [-7.594, 7.594, 0.0], [0.0, 0.0, 60.48]], "symbols": "Sn O O Sn Sn O O Sn Sn O O Sn Sn O O Sn Sn O O Sn Sn O O Sn Sn O O Sn Sn O O Sn Sn O O Sn Sn O O Sn Sn O O Sn Sn O O Sn Sn O O Sn Sn O O Sn Sn O O Sn Sn O O Sn Sn O O Sn Sn O O Sn Sn O O Sn Sn O O Sn F F F F Ag Ag Au Au F F F F F F F F Ag Ag Au Au F F F F F F F F Ag Ag Au Au F F F F F F F F Ag Ag Au Au F F F F F F F F Ag Ag Au Au F F F F F F F F Ag Ag Au Au F F F F F F F F Ag Ag Au Au F F F F F F F F Ag Ag Au Au F F F F", "substrate_atoms": 80, "positions_from_the_learned_potential_A": [[-3.8, 5.7, 7.34], [-0.01, 7.6, 8.5], [-1.9, 5.7, 8.5], [-1.9, 3.8, 9.66], [-3.8, 5.7, 12.25], [-3.8, 3.8, 13.4], [-1.9, 5.7, 13.4], [-1.9, 3.8, 14.55], [-3.8, 5.7, 17.02], [-3.8, 3.8, 18.17], [-1.9, 5.7, 18.17], [-1.9, 3.8, 19.32], [-3.8, 5.7, 21.79], [-3.8, 3.8, 22.94], [-1.9, 5.7, 22.94], [-1.9, 3.8, 24.09], [-3.76, 5.65, 26.82], [-3.34, 3.76, 27.69], [-1.86, 5.86, 28.12], [-2.02, 4.02, 29.25], [-3.8, 9.5, 7.34], [-3.8, 7.6, 8.5], [-1.9, 9.5, 8.5], [-1.9, 7.6, 9.66], [-3.8, 9.49, 12.25], [-3.8, 7.59, 13.4], [-5.7, 5.7, 13.4], [-1.9, 7.59, 14.55], [-3.8, 9.49, 17.02], [-3.8, 7.59, 18.17], [-5.7, 5.7, 18.17], [-1.9, 7.59, 19.32], [-3.8, 9.49, 21.79], [-3.8, 7.59, 22.94], [-5.7, 5.7, 22.94], [-1.9, 7.59, 24.09], [-3.67, 9.54, 26.79], [-3.98, 7.62, 28.05], [-1.8, 9.05, 27.75], [-2.2, 7.66, 29.23], [-0.0, 1.9, 7.34], [3.79, 3.8, 8.5], [1.89, 1.9, 8.5], [-5.7, 7.6, 9.66], [0.0, 1.9, 12.25], [0.0, 0.0, 13.4], [1.9, 1.9, 13.4], [-5.7, 7.59, 14.55], [0.0, 1.9, 17.02], [0.0, 0.0, 18.17], [1.9, 1.9, 18.17], [-5.7, 7.59, 19.32], [0.0, 1.9, 21.79], [0.0, 0.0, 22.94], [1.9, 1.9, 22.94], [-5.7, 7.59, 24.09], [-0.12, 1.86, 26.77], [-7.08, 7.6, 27.74], [2.0, 2.2, 27.86], [-5.69, 8.05, 29.11], [-0.0, 5.7, 7.34], [-0.01, 3.8, 8.5], [1.89, 5.7, 8.5], [1.89, 3.8, 9.66], [-0.0, 5.7, 12.25], [0.0, 3.8, 13.4], [-1.9, 1.9, 13.4], [1.9, 3.8, 14.55], [-0.0, 5.7, 17.02], [0.0, 3.8, 18.17], [-1.9, 1.9, 18.17], [1.9, 3.8, 19.32], [-0.0, 5.7, 21.79], [0.0, 3.8, 22.94], [-1.9, 1.9, 22.94], [1.9, 3.8, 24.09], [-0.04, 5.68, 26.83], [-0.31, 3.6, 28.06], [1.82, 5.17, 27.7], [1.52, 3.8, 29.16], [-5.07, 8.44, 53.13], [-4.76, 5.02, 53.13], [0.59, 2.76, 53.14], [-2.82, 3.08, 53.13], [0.77, 4.82, 52.1], [-3.01, 8.62, 52.09], [0.87, 1.11, 52.17], [-3.11, 4.73, 52.17], [-0.79, 1.37, 51.19], [-1.45, 4.47, 51.18], [-6.46, 7.05, 51.18], [-3.37, 6.39, 51.18], [0.47, 6.37, 50.18], [1.09, 3.27, 50.18], [-1.48, 8.32, 50.17], [-4.55, 8.92, 50.16], [-4.92, 6.72, 49.19], [-1.12, 2.92, 49.21], [-1.15, 6.69, 49.14], [2.7, 2.95, 49.14], [-2.77, 7.01, 48.11], [-3.27, 10.23, 48.11], [-0.79, 5.08, 48.11], [2.35, 4.57, 48.12], [-5.17, 8.36, 47.21], [-4.66, 5.08, 47.21], [0.46, 2.61, 47.27], [-2.71, 3.24, 47.27], [0.78, 4.82, 46.18], [-3.02, 8.62, 46.18], [0.78, 1.03, 46.18], [-3.02, 4.82, 46.18], [-0.86, 1.29, 45.15], [-1.38, 4.57, 45.15], [-6.51, 7.04, 45.09], [-3.33, 6.41, 45.1], [0.52, 6.47, 44.28], [1.04, 3.18, 44.28], [-1.43, 8.3, 44.34], [-4.6, 8.94, 44.34], [-4.92, 6.72, 43.25], [-1.12, 2.93, 43.25], [-1.12, 6.72, 43.25], [2.68, 2.92, 43.25], [-2.76, 6.98, 42.22], [-3.28, 10.26, 42.22], [-0.81, 5.14, 42.16], [2.36, 4.51, 42.17], [-5.17, 8.36, 41.35], [-4.66, 5.08, 41.35], [0.46, 2.61, 41.41], [-2.71, 3.24, 41.41], [0.78, 4.82, 40.32], [-3.02, 8.62, 40.32], [0.78, 1.03, 40.32], [-3.02, 4.82, 40.32], [-0.86, 1.29, 39.29], [-1.38, 4.57, 39.29], [-6.51, 7.04, 39.23], [-3.33, 6.41, 39.24], [0.52, 6.47, 38.42], [1.04, 3.18, 38.42], [-1.43, 8.3, 38.48], [-4.6, 8.94, 38.48], [-4.92, 6.72, 37.39], [-1.12, 2.93, 37.39], [-1.12, 6.72, 37.39], [2.68, 2.92, 37.39], [-2.76, 6.98, 36.36], [-3.28, 10.26, 36.36], [-0.81, 5.14, 36.3], [2.36, 4.51, 36.31], [-5.2, 8.3, 35.5], [-4.73, 5.05, 35.41], [0.51, 2.73, 35.47], [-2.64, 3.27, 35.47], [0.79, 4.86, 34.39], [-3.04, 8.54, 34.27], [0.77, 1.08, 34.47], [-3.08, 4.84, 34.39], [-0.79, 1.48, 33.37], [-1.42, 4.73, 33.38], [-6.68, 6.98, 33.51], [-3.53, 6.4, 33.32], [0.66, 6.46, 32.72], [1.06, 3.49, 32.47], [-1.68, 8.35, 32.4], [-4.73, 8.72, 32.68], [-5.32, 6.75, 31.6], [-1.13, 3.04, 31.64], [-0.48, 7.19, 31.07], [1.71, 2.06, 31.1], [-3.37, 6.28, 30.26], [-3.11, 9.31, 30.05], [0.3, 5.2, 30.02], [-0.74, 0.87, 30.1]], "relaxed_positions_A": [[-3.8, 5.7, 7.34], [-0.01, 7.6, 8.5], [-1.9, 5.7, 8.5], [-1.9, 3.8, 9.66], [-3.8, 5.7, 12.25], [-3.8, 3.8, 13.4], [-1.9, 5.7, 13.4], [-1.9, 3.8, 14.55], [-3.8, 5.7, 17.02], [-3.8, 3.8, 18.17], [-1.9, 5.7, 18.17], [-1.9, 3.8, 19.32], [-3.8, 5.7, 21.79], [-3.8, 3.8, 22.94], [-1.9, 5.7, 22.94], [-1.9, 3.8, 24.09], [-3.79, 5.79, 26.7], [-3.3, 3.88, 27.49], [-1.78, 5.96, 28.15], [-2.08, 4.13, 29.16], [-3.8, 9.5, 7.34], [-3.8, 7.6, 8.5], [-1.9, 9.5, 8.5], [-1.9, 7.6, 9.66], [-3.8, 9.49, 12.25], [-3.8, 7.59, 13.4], [-5.7, 5.7, 13.4], [-1.9, 7.59, 14.55], [-3.8, 9.49, 17.02], [-3.8, 7.59, 18.17], [-5.7, 5.7, 18.17], [-1.9, 7.59, 19.32], [-3.8, 9.49, 21.79], [-3.8, 7.59, 22.94], [-5.7, 5.7, 22.94], [-1.9, 7.59, 24.09], [-3.8, 9.55, 26.76], [-3.98, 7.66, 28.09], [-1.81, 9.13, 27.62], [-2.06, 7.83, 29.18], [-0.0, 1.9, 7.34], [3.79, 3.8, 8.5], [1.89, 1.9, 8.5], [-5.7, 7.6, 9.66], [0.0, 1.9, 12.25], [0.0, 0.0, 13.4], [1.9, 1.9, 13.4], [-5.7, 7.59, 14.55], [0.0, 1.9, 17.02], [0.0, 0.0, 18.17], [1.9, 1.9, 18.17], [-5.7, 7.59, 19.32], [0.0, 1.9, 21.79], [0.0, 0.0, 22.94], [1.9, 1.9, 22.94], [-5.7, 7.59, 24.09], [-0.28, 1.76, 26.8], [-7.27, 7.57, 27.84], [1.88, 2.13, 27.84], [-5.77, 7.97, 29.11], [-0.0, 5.7, 7.34], [-0.01, 3.8, 8.5], [1.89, 5.7, 8.5], [1.89, 3.8, 9.66], [0.0, 5.7, 12.25], [0.0, 3.8, 13.4], [-1.9, 1.9, 13.4], [1.9, 3.8, 14.55], [0.0, 5.7, 17.02], [0.0, 3.8, 18.17], [-1.9, 1.9, 18.17], [1.9, 3.8, 19.32], [0.0, 5.7, 21.79], [0.0, 3.8, 22.94], [-1.9, 1.9, 22.94], [1.9, 3.8, 24.09], [-0.09, 5.85, 26.69], [-0.49, 3.33, 28.2], [1.56, 5.11, 27.72], [1.35, 3.71, 29.16], [-4.99, 8.38, 53.08], [-4.68, 4.96, 53.09], [0.66, 2.7, 53.09], [-2.74, 3.02, 53.09], [0.85, 4.76, 52.05], [-2.94, 8.56, 52.05], [0.95, 1.05, 52.13], [-3.03, 4.67, 52.12], [-0.72, 1.31, 51.15], [-1.37, 4.41, 51.13], [-6.38, 6.99, 51.14], [-3.3, 6.33, 51.14], [0.55, 6.31, 50.13], [1.16, 3.21, 50.13], [-1.41, 8.26, 50.12], [-4.47, 8.86, 50.12], [-4.84, 6.66, 49.14], [-1.04, 2.86, 49.16], [-1.07, 6.63, 49.1], [2.78, 2.89, 49.1], [-2.69, 6.95, 48.07], [-3.19, 10.17, 48.06], [-0.72, 5.02, 48.07], [2.42, 4.51, 48.07], [-5.1, 8.31, 47.16], [-4.58, 5.02, 47.17], [0.54, 2.55, 47.22], [-2.63, 3.18, 47.22], [0.85, 4.77, 46.13], [-2.94, 8.56, 46.13], [0.85, 0.97, 46.13], [-2.94, 4.76, 46.13], [-0.79, 1.23, 45.1], [-1.3, 4.51, 45.1], [-6.43, 6.98, 45.05], [-3.26, 6.35, 45.05], [0.6, 6.41, 44.23], [1.11, 3.12, 44.24], [-1.36, 8.24, 44.29], [-4.53, 8.88, 44.29], [-4.84, 6.66, 43.2], [-1.04, 2.87, 43.21], [-1.05, 6.66, 43.21], [2.75, 2.86, 43.2], [-2.69, 6.92, 42.18], [-3.2, 10.2, 42.17], [-0.73, 5.08, 42.12], [2.44, 4.45, 42.12], [-5.1, 8.31, 41.3], [-4.58, 5.02, 41.31], [0.54, 2.55, 41.36], [-2.63, 3.18, 41.36], [0.85, 4.77, 40.28], [-2.94, 8.56, 40.28], [0.85, 0.97, 40.28], [-2.94, 4.76, 40.28], [-0.79, 1.23, 39.25], [-1.3, 4.51, 39.24], [-6.43, 6.98, 39.19], [-3.26, 6.35, 39.19], [0.6, 6.41, 38.37], [1.11, 3.12, 38.38], [-1.36, 8.24, 38.44], [-4.53, 8.88, 38.43], [-4.84, 6.66, 37.35], [-1.04, 2.87, 37.35], [-1.05, 6.66, 37.35], [2.75, 2.86, 37.35], [-2.69, 6.92, 36.32], [-3.2, 10.2, 36.31], [-0.73, 5.08, 36.26], [2.44, 4.45, 36.26], [-5.13, 8.24, 35.51], [-4.65, 4.99, 35.42], [0.58, 2.69, 35.46], [-2.56, 3.18, 35.47], [0.83, 4.84, 34.33], [-2.97, 8.48, 34.32], [0.84, 1.02, 34.5], [-3.0, 4.76, 34.42], [-0.75, 1.41, 33.46], [-1.35, 4.62, 33.38], [-6.61, 6.92, 33.53], [-3.48, 6.32, 33.36], [0.69, 6.52, 32.59], [1.23, 3.46, 32.44], [-1.63, 8.12, 32.28], [-4.67, 8.73, 32.69], [-5.14, 6.68, 31.72], [-1.03, 2.88, 31.68], [-0.13, 7.62, 30.93], [1.77, 1.99, 31.09], [-3.12, 6.65, 30.39], [-2.88, 9.6, 29.94], [-0.15, 4.85, 30.15], [-1.04, 0.97, 30.12]], "largest_force_eV_per_A": 0.047}, "notes_on_the_results": {"warnings": ["r²SCAN all but closes SnO's gap, so its edges are less sure.", "The joined cell has rearranged, moving an atom of Au in AgAuF₄ by 1.4 Å, and another search could end elsewhere.", "The crystals have begun to react or mix, and the values include that. These atoms have lost at least half of their shortest bonds to their own crystal, and are bonded to the other: 2 Au of AgAuF₄ (from F to Sn) and 4 F of AgAuF₄ (from Au to Sn)."]}, "run_times": ["structure search with the learned potential PET-MAD and D3 (176 atoms): 691 s on 16 vCPUs (Intel Xeon).", "r²SCAN+rVV10 potentials and edges of a bulk crystal in our DFT code, 2 runs (4 to 12 atoms): 5 to 7 s each on 16 vCPUs (AMD EPYC, Intel Xeon).", "HSE06 band edges of a bulk crystal in our DFT code, 2 runs (4 to 12 atoms): 8 s each on 16 vCPUs (AMD EPYC).", "r²SCAN+rVV10 relaxation of a slab in our DFT code, 3 runs (80 to 176 atoms): 91 to 1,672 s each on 16 vCPUs (AMD EPYC, Intel Xeon).", "r²SCAN+rVV10 single point of a slab in our DFT code, 3 runs (80 to 176 atoms): 37 to 306 s each on 16 vCPUs (AMD EPYC, Intel Xeon)."]}